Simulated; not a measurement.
{"property": "nucleation of a metal on a surface: a small cluster, flat against heaped", "metal": "Bi", "atoms": 3, "substrate": "Ir(111)", "series": ["Bi clusters on Ir(111), by the number of atoms", "Clusters of 3 atoms on Ir(111), by the metal", "Clusters of 3 Bi atoms, by the substrate"], "slab": "The slab was cut from the bulk crystal, and its lowest 32 atoms are held. Its cell has 64 atoms.", "method": "Plane-wave PAW DFT, with a dipole correction, a 3×3 k-mesh and 0.15 eV of Gaussian smearing, from which the energies are extrapolated to none. r²SCAN+rVV10 (cutoff 570 eV) chose the structures. RPBE (420 eV) and PBEsol (420 eV) relaxed those again wherever they give a value, with no wider search. Each of these has its own lattice constant. In the DFT code each final energy had a search for lower electronic states with collinear spins, which doesn't try every magnetic order. There is no spin–orbit, zero-point or thermal term, and no vibrations were calculated. The free atom is in each method's lowest state, which needn't be the real atom's.", "search": "The learned potentials PET-MAD-S v1.6.0 and PET-OMat-S v1.0.0 (with D3) relaxed 200 random, grown and altered starts, and any that split or came within 4.3 Å of its periodic image was dropped. r²SCAN+rVV10 at 450 eV on a 2×2 k-mesh shifted off Γ began to relax 8 of their low structures, and went on with 4, of which 2 had the full settings. A potential also chose some of the relaxations' steps, but every structure here ends on DFT's own forces (at most 0.06 eV/Å, or 0.08 in the other relaxed methods).", "definitions": "A cluster is heaped if an atom sits on top of others, or stands over 1.2 Å above one and clearly further from the slab, so an upright one counts. Any other is called flat, and can be tilted, puckered or even three-dimensional. Either may be a saddle. One under which a bond of the slab has parted counts apart, as reacted. Reactions, alloying and defects weren't searched for. But for their difference, the energies are of the lower of flat and heaped, and a positive binding is a gain.", "known_errors": "This method missed our own marks against measurements. In r²SCAN+rVV10, dimers' binding on metals had a median error of 47% (0.09 eV; always guessing the measured median gives 34%), too strong in 6 of 14, with the right sign in 10 of 11 changes over 0.1 eV. Lone atoms' binding, nearly all on metals, had a median error of 26% (0.53 eV; always guessing the measured median gives 15%), too strong in 21 of 26, with the right sign in 48 of 62 changes over 0.1 eV. Whether the flat cluster of six is the lower gave the observed wetting in 50 of 59 pairs, and wrongly said 'wets' in 9 and 'does not wet' in 0, while guessing that metals alone are wetted gets 50. No nitride, silica or passivated face was among these. A search of twice the effort from another seed, on 25 random pairs of this sort, ended over 0.1 eV lower for 8 of 129 structures and as much higher for 1 (by at most 1.2 eV, or 11% of that one's binding against free atoms). It found 6 forms that the first hadn't, and missed 3. With a denser mesh (and a metal one layer thicker) or a wider sheet, the binding per atom of 12 clusters of four against free atoms moved by at most 0.09 eV (2%). Heaped less flat moved by at most 0.11 eV (10% of its mean size), but for one case whose new search missed the lowest heap, by 2.0 eV.", "energies_eV": {"binding per atom, against lone adatoms": {"r²SCAN+rVV10": -0.1, "RPBE": -0.11, "PBEsol": -0.09}, "binding of the last atom, against a lone adatom": {"r²SCAN+rVV10": -0.2, "RPBE": -0.23, "PBEsol": -0.2}, "binding per atom, against free atoms": {"r²SCAN+rVV10": 4.29, "RPBE": 3.53, "PBEsol": 4.52}}, "agreement_on_the_sign": {"binding per atom, against lone adatoms": "all 3 methods agree"}, "forms_not_found": {"heaped": "The potentials' search gave no heaped structure, so DFT tried none."}, "structures_in_r²SCAN+rVV10": {"surface_cell_ang": [[10.84, 0.0], [5.42, 9.39]], "flat": {"shape": "planar", "raised_atoms": 0, "distances_between_neighbours_ang": [3.53, 3.53], "each_atom's_nearest_in_the_slab_ang": ["Ir 2.67, Ir 2.67, Ir 2.83", "Ir 2.67, Ir 2.67, Ir 2.83", "Ir 2.67, Ir 2.76, Ir 2.76"], "heights_over_the_clean_slab's_highest_atom_but_H_ang": [2.25, 2.25, 2.29], "largest_move_of_a_slab_atom_but_H_ang": 0.11, "bader_charge_e": 1.5, "atoms'_Hirshfeld_moments_muB": [0.0, 0.0, 0.0], "moment_of_the_cell_muB": 0.0, "work_function_eV": 4.22, "binding_within_the_cluster_lifted_off_and_frozen_eV": 1.95, "binding_of_that_frozen_cluster_to_the_slab_eV": 10.92, "distance_to_its_periodic_image_ang": 4.9, "atoms_from_its_middle_ang": ["Bi 0.92 2.88 -0.01", "Bi -2.03 -2.24 -0.01", "Bi 1.11 -0.64 0.03"], "nearest_slab_atoms_ang": ["Ir -0.48 3.40 -2.23", "Ir -3.18 -1.28 -2.23", "Ir 2.34 -1.35 -2.23", "Ir -1.75 -3.72 -2.22", "Ir 2.35 3.38 -2.22", "Ir 0.94 1.03 -2.16", "Ir -0.43 -1.33 -2.16"]}}, "lone_adatom": {"binding_against_the_free_atom_eV": {"r²SCAN+rVV10": 4.39, "RPBE": 3.64, "PBEsol": 4.61}, "in_r²SCAN+rVV10": {"each_atom's_nearest_in_the_slab_ang": ["Ir 2.70, Ir 2.70, Ir 2.70"], "heights_over_the_clean_slab's_highest_atom_but_H_ang": [2.23], "largest_move_of_a_slab_atom_but_H_ang": 0.07, "bader_charge_e": 0.6, "atoms'_Hirshfeld_moments_muB": [0.0], "moment_of_the_cell_muB": 0.0, "work_function_eV": 4.96}}, "free_atom's_unpaired_electrons": {"r²SCAN+rVV10": 3.0, "RPBE": 3.0, "PBEsol": 3.0}, "clean_slab_in_r²SCAN+rVV10": {"work_function_eV": 5.57}, "other_runs": "Those of the lone adatom, the clean slab and the other references are in this pair's record of two atoms, and each smaller cluster's in its own.", "run_times": ["search for a cluster's structures on the learned potential PET-MAD-S v1.6.0 (67 atoms): 384 s on 8 vCPUs (AMD EPYC).", "search for a cluster's structures on the learned potential PET-OMat-S v1.0.0 (67 atoms): 203 s on 8 vCPUs (AMD EPYC).", "r²SCAN+rVV10 points of a first look at a cluster (first steps chosen on PET-MAD-S v1.6.0, corrected to them), in the DFT code, 4 runs (67 atoms): 17 to 18 s each on one H100.", "r²SCAN+rVV10 points of a first look at a cluster (first steps chosen on PET-OMat-S v1.0.0, corrected to them), in the DFT code, 4 runs (67 atoms): 15 to 17 s each on one H100.", "r²SCAN+rVV10 points that relax a cluster, with the search for lower states (first steps chosen on PET-MAD-S v1.6.0, corrected to them), in the DFT code (67 atoms): 49 s on one H100.", "r²SCAN+rVV10 points that relax a cluster, with the search for lower states (first steps chosen on PET-OMat-S v1.0.0, corrected to them), in the DFT code (67 atoms): 47 s on one H100.", "RPBE points that relax a cluster, with the search for lower states (first steps chosen on PET-MAD-S v1.6.0, corrected to them), in the DFT code (67 atoms): 26 s on one H100.", "PBEsol points that relax a cluster, with the search for lower states (first steps chosen on PET-MAD-S v1.6.0, corrected to them), in the DFT code (67 atoms): 26 s on one H100.", "r²SCAN+rVV10 single points of a cluster lifted off its slab, with the search for lower states, in the DFT code (3 atoms): 12 s on one H100."]}